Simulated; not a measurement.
{"material": "C2/m CuAl(001) on F-43m ErAuSn(110)", "family": "metals on semiconductors and insulators", "design": {"substrate": "ErAuSn", "film": "CuAl", "fit": 1}, "method": "One abrupt interface between two stoichiometric slabs in vacuum, at 0 K, with the film strained to the substrate. Indices are on the axes of each space group's standard setting. Each crystal was relaxed beforehand in r²SCAN+rVV10 in VASP. The learned potential PET-MAD ranked its faces and endings, and with D3 chose the arrangement, and but for magnetic metals and some other magnets set the film's thinning and inner displacements and each slab's far face, which DFT holds as they are. r²SCAN+rVV10 in our DFT code (PAW, 480 eV, dipole correction) relaxed up to 6 Å on each side of the interface, and the same atoms of each slab alone, for up to three pairs of endings. The values are those of the pair with the highest work of separation less the cost of its two cuts, which is the potential's less what the bare slabs gain in DFT. Band edges are those of the unstrained bulk crystals in HSE06, plus any spin–orbit shift from r²SCAN in VASP, lined up by the atoms' potentials in each slab's middle, and followed to the interface along any field there.", "check_against_measurements": {"summary": "The barriers were compared with published measurements on 249 pairs, whatever face was measured and with a pair's two barriers related by its measured gap, and were 0.45 eV off for electrons and 0.53 for holes (root mean square), with the largest misses on wide gaps. Their differences between two substrates under one metal beat predicting none, though for electrons only narrowly without the gaps of over 5 eV, but those between two metals on one substrate didn't: they were 0.44 eV off against 0.38, though 70% of those measured at 0.2 eV or more had the right sign. The works were compared with those of 62 pairs, mostly from liquid drops on ceramics or glass and then raised by 28% (the median by which the solid metals' calculated surface energies exceed their liquids' measured surface tensions), and were 0.76 J/m² too high on average, most of all on nitrides, SiC and diamond, and their differences were worse than predicting none (1.04 against 0.54 J/m²). The dipole is unchecked. Where two metals' barriers were calculated to differ by 0.65 eV or more, the measured difference was typically a third of that, so a ranking of metals is the calculation's, and may not hold in real contacts. The 25 electron barriers that were calculated at 0.6 eV or less, with 1.5 eV or more for holes, were 0.5 eV too low on average. About a fifth of the library was added after this comparison: most of its magnets, ordered alloys and semimetals, every crystal of over 24 atoms, and those with Pr, Nd or a noble gas. Eleven electron barriers with those metals, seven of them Cr's, were then 0.77 eV off, or 0.43 without Cr on BN, which was 2.2 eV too low. Three more were stopped unfinished.", "properties": {"electron barrier": {"bar": "missed, with an error in a change of substrate of 0.63 eV, against a bar of 0.40 and 1.31 for predicting no change", "least_change_taken_as_resolved": "0.65 eV"}, "hole barrier": {"bar": "missed, with an error in a change of substrate of 0.80 eV, against a bar of 0.40 and 1.71 for predicting no change", "least_change_taken_as_resolved": "0.8 eV"}}, "failed": {"a barrier's change between two metals on one substrate": "an error of 0.44 eV, against a bar of 0.40 and 0.38 for predicting no change", "work of separation": "an error in a change of 1.04 J/m², against a bar of 0.45 and 0.54 for predicting no change"}}, "known_limit": "Against measurements of liquid metals on crystals with a gap, this method's works of separation did worse than predicting no change. They are those of ideal, clean faces, and can be many times the measured ones, above all on diamond, SiC and nitrides. Where our DFT code holds a lanthanide's 4f shell in the core, it uses pslibrary's PAW files with an added f projector. That projector was set by agreement with VASP, so a repeat in VASP isn't wholly independent.", "warnings": ["The 4f electrons of Er are held in the core, as for a trivalent atom, by pslibrary's PAW files with an added f projector that was set by agreement with VASP.", "Nothing tests how far the two crystals would react in time, or whether this interface could be grown. Other faces, endings or oxygen contents can give very different values."], "caution": "Some of these results are doubtful; see the notes after them.", "substrate": {"formula": "ErAuSn", "space_group": "F-43m", "lattice_lengths_A": [6.618, 6.618, 6.618], "face": "(110)", "cells_in_the_ending": 1, "outer_planes_before_relaxing": "ErAuSn, ErAuSn at 2.3 Å", "on_the_relaxed_bare_face": "each element's outermost atom lies at a depth of 0.0 Å for Sn, 0.2 Å for Er and 0.3 Å for Au", "hse06_gap_eV": 0.03, "r2scan_rvv10_gap_without_spin_orbit_coupling_eV": 0.1, "spin_orbit_coupling_included": true, "bare_ionisation_energy_eV": 3.95, "bare_electron_affinity_eV": 3.93}, "film": {"formula": "CuAl", "space_group": "C2/m", "lattice_lengths_A": [11.932, 4.062, 6.834], "face": "(001)", "cells_in_the_ending": 1, "outer_planes_before_relaxing": "Cu₂, Al₂ at 1.4 Å, Al at 1.7 Å, Cu₂ at 3.0 Å", "on_the_relaxed_bare_face": "each element's outermost atom lies at a depth of 0.0 Å for Cu and 1.3 Å for Al", "note": "The lattice lengths are the unstrained crystal's, and the bare levels the strained film's.", "bare_work_function_eV": 4.44}, "fit": "4 cells of CuAl(001) on 3 of ErAuSn(110), with [010] along [1-1-2], in 92.9 Å² and 210 atoms; the film is strained by −0.2% and −3.9% in the plane and +2.2% along its normal", "values": {"electron_barrier_eV": 0.16, "hole_barrier_eV": -0.13, "work_of_separation_J_per_m2": 2.33, "shortest_distance_across_A": 2.48, "interface_dipole_eV": 0.36}, "standard_errors": {"electron_barrier_eV": 0.2, "hole_barrier_eV": 0.2, "interface_dipole_eV": 0.27, "shortest_distance_across_A": 0.01}, "definitions": {"electron_barrier_eV": "The substrate's conduction edge less the Fermi level.", "hole_barrier_eV": "The Fermi level less the substrate's valence edge.", "work_of_separation_J_per_m2": "The energy to part the interface into two relaxed slabs, with the film still strained.", "shortest_distance_across_A": "The shortest distance between an atom of the substrate and one of the film.", "interface_dipole_eV": "How far joining raises the film's levels against the substrate's, from where a common vacuum level puts them.", "standard_errors": "Rough allowances for tied endings, a field in a slab, charge in r²SCAN's bands or a semimetal's gap on the k-mesh. They aren't statistical, and leave out the method's own error."}, "search": ["the learned potential PET-MAD, with D3's dispersion, relaxed 64 placings of 3 pairs of endings, and has a work of separation of 2.38 J/m² for this one", "ErAuSn ends, before relaxing and in one cell of its face, in ErAuSn, ErAuSn at 2.3 Å", "CuAl ends, before relaxing and in one cell of its face, in Cu₂, Al₂ at 1.4 Å, Al at 1.7 Å, Cu₂ at 3.0 Å", "the potential has no spin, and was given Y in place of Er"], "other_endings": ["in the same DFT with CuAl ending in Cu₂, CuAl₂ at 1.3 Å, Cu₂ at 2.7 Å, which ranks 0.05 J/m² behind: electron barrier 0.15 eV, hole barrier −0.12 eV, dipole +0.71 eV and work of separation 2.33 J/m², with a bare work function of 4.78 eV for CuAl and Cu–Au nearest across (its joined cell's furthest atom, of Au, moved 0.68 Å; less sure, for charge in r²SCAN's own bands, a negative barrier and states deep in a bare slab's gap)", "in the same DFT with CuAl ending in CuAl₂, Cu₂ at 1.3 Å, Al₂ at 2.7 Å, which ranks 0.30 J/m² behind: electron barrier 0.14 eV, hole barrier −0.11 eV, dipole −0.15 eV and work of separation 2.04 J/m², with a bare work function of 3.92 eV for CuAl and Cu–Sn nearest across (its joined cell's furthest atom, of Al, moved 1.16 Å; less sure, for charge in r²SCAN's own bands, a negative barrier and states deep in a bare slab's gap)", "another pair of endings ties with the first, in this ranking or in the potential's alone, so its values could have come first"], "bonding": "shortest distance across 2.48 Å (Cu–Sn, the film's atom first); contacts within 1.17 times their covalent radii and 0.7 Å of both atoms' shortest: Cu–Sn 6.5 per nm² at 2.48–3.11 Å, Cu–Au 7.5 per nm² at 2.51–3.00 Å, Cu–Er 8.6 per nm² at 2.67–3.31 Å, Al–Er 3.2 per nm² at 3.36–3.44 Å", "structure": {"cell_A": [[4.679, 6.618, 0.0], [-9.359, 6.618, 0.0], [0.0, 0.0, 53.76]], "symbols": "Er Au Sn Er Au Sn Er Au Sn Er Au Sn Er Au Sn Er Au Sn Er Au Sn Er Au Sn Er Au Sn Er Au Sn Er Au Sn Er Au Sn Er Au Sn Er Au Sn Er Au Sn Er Au Sn Er Au Sn Er Au Sn Er Au Sn Er Au Sn Er Au Sn Er Au Sn Er Au Sn Er Au Sn Er Au Sn Er Au Sn Er Au Sn Er Au Sn Er Au Sn Er Au Sn Al Cu Al Cu Cu Al Al Al Cu Cu Al Cu Al Cu Cu Al Al Al Cu Cu Al Cu Al Cu Cu Al Al Al Cu Cu Al Cu Al Cu Cu Al Al Al Cu Cu Al Cu Al Cu Cu Al Al Al Cu Cu Al Cu Al Cu Cu Al Al Al Cu Cu Al Cu Al Cu Cu Al Al Al Cu Cu Al Cu Al Cu Cu Al Al Al Cu Cu Al Cu Al Cu Cu Al Al Al Cu Cu Al Cu Al Cu Cu Al Al Al Cu Cu Al Cu Al Cu Cu Al Al Al Cu Cu Al Cu Al Cu Cu Al Al Al Cu Cu", "substrate_atoms": 90, "positions_from_the_learned_potential_A": [[-2.34, 9.95, 7.57], [-4.68, 8.14, 7.54], [-2.34, 6.57, 7.36], [-4.68, 6.65, 9.89], [-7.02, 4.99, 9.93], [-4.68, 9.95, 9.9], [-2.34, 9.93, 12.29], [-4.68, 8.27, 12.29], [-2.34, 6.62, 12.29], [-4.68, 6.62, 14.63], [-7.02, 4.96, 14.63], [-4.68, 9.93, 14.63], [-2.34, 9.93, 16.97], [-4.68, 8.27, 16.97], [-2.34, 6.62, 16.97], [-4.68, 6.62, 19.31], [-7.02, 4.96, 19.31], [-4.68, 9.93, 19.31], [-2.34, 9.93, 21.65], [-4.68, 8.27, 21.65], [-2.34, 6.62, 21.65], [-4.68, 6.62, 23.99], [-2.34, 11.58, 23.99], [-4.68, 9.93, 23.99], [-2.35, 9.89, 26.28], [-4.72, 8.23, 26.42], [-2.4, 6.6, 26.37], [-4.79, 6.86, 29.24], [-6.91, 4.97, 28.61], [-4.48, 10.01, 28.58], [2.34, 3.33, 7.57], [-0.0, 1.53, 7.54], [-7.02, 6.57, 7.36], [0.0, 0.03, 9.89], [2.34, 4.99, 9.93], [-0.0, 3.33, 9.9], [2.34, 3.31, 12.29], [0.0, 1.65, 12.29], [-7.02, 6.62, 12.29], [0.0, 0.0, 14.63], [2.34, 4.96, 14.63], [0.0, 3.31, 14.63], [2.34, 3.31, 16.97], [0.0, 1.65, 16.97], [-7.02, 6.62, 16.97], [0.0, 0.0, 19.31], [2.34, 4.96, 19.31], [0.0, 3.31, 19.31], [2.34, 3.31, 21.65], [0.0, 1.65, 21.65], [-7.02, 6.62, 21.65], [0.0, 0.0, 23.99], [2.34, 4.96, 23.99], [0.0, 3.31, 23.99], [2.34, 3.46, 26.53], [0.04, 1.71, 26.31], [-6.99, 6.66, 26.38], [4.57, 6.64, 28.62], [2.35, 4.32, 29.36], [-0.14, 3.13, 28.97], [-2.34, 3.33, 7.57], [-0.0, 8.14, 7.54], [2.34, 6.57, 7.36], [0.0, 6.65, 9.89], [-2.34, 4.99, 9.93], [-4.68, 3.33, 9.9], [-2.34, 3.31, 12.29], [0.0, 8.27, 12.29], [2.34, 6.62, 12.29], [0.0, 6.62, 14.63], [-2.34, 4.96, 14.63], [-4.68, 3.31, 14.63], [-2.34, 3.31, 16.97], [0.0, 8.27, 16.97], [2.34, 6.62, 16.97], [0.0, 6.62, 19.31], [-2.34, 4.96, 19.31], [-4.68, 3.31, 19.31], [-2.34, 3.31, 21.65], [0.0, 8.27, 21.65], [2.34, 6.62, 21.65], [0.0, 6.62, 23.99], [-2.34, 4.96, 23.99], [-4.68, 3.31, 23.99], [-2.36, 3.33, 26.43], [-0.0, 8.21, 26.36], [2.37, 6.66, 26.28], [0.24, 6.25, 28.57], [-2.56, 5.13, 28.69], [-0.39, 9.51, 28.8], [-0.88, 9.02, 46.4], [-3.18, 8.17, 46.4], [0.39, 5.64, 46.29], [-1.46, 6.95, 45.19], [0.94, 7.74, 45.16], [-3.26, 8.22, 43.84], [-0.5, 8.75, 43.59], [-0.11, 5.99, 43.37], [-1.97, 9.79, 42.08], [-1.88, 7.24, 42.07], [2.15, 6.88, 40.78], [-0.16, 6.03, 40.76], [-0.13, 8.49, 40.75], [-1.96, 9.78, 39.46], [-1.84, 7.23, 39.41], [-0.22, 6.05, 38.1], [-3.31, 8.26, 37.9], [-0.56, 8.8, 37.7], [1.07, 7.63, 36.39], [1.19, 5.08, 36.34], [-0.64, 6.37, 35.04], [-0.6, 8.82, 35.07], [-2.91, 7.96, 35.04], [1.1, 7.63, 33.69], [1.17, 5.1, 33.73], [-0.7, 8.95, 32.43], [-0.22, 6.15, 32.1], [-3.34, 8.22, 32.06], [-1.77, 7.16, 30.62], [0.68, 8.05, 30.71], [2.62, 4.06, 46.4], [0.33, 3.21, 46.4], [-5.46, 7.3, 46.29], [-7.31, 8.6, 45.19], [-4.91, 9.39, 45.16], [0.25, 3.25, 43.84], [-6.35, 10.41, 43.59], [-5.96, 7.65, 43.37], [1.54, 4.83, 42.08], [-7.73, 8.9, 42.07], [-3.7, 8.53, 40.78], [-6.01, 7.69, 40.76], [-5.98, 10.15, 40.75], [1.55, 4.82, 39.46], [-7.69, 8.88, 39.41], [-6.07, 7.71, 38.1], [0.2, 3.29, 37.9], [-6.41, 10.46, 37.7], [-4.78, 9.29, 36.39], [-4.66, 6.74, 36.34], [-6.52, 8.04, 35.08], [-6.47, 10.49, 35.06], [0.58, 3.03, 35.02], [-4.76, 9.26, 33.74], [-4.67, 6.73, 33.79], [-6.56, 10.51, 32.48], [-6.18, 7.71, 32.22], [0.22, 3.26, 32.08], [-7.66, 8.64, 30.62], [-5.13, 9.39, 30.91], [-3.22, 5.71, 46.4], [-5.52, 4.86, 46.4], [-1.95, 2.33, 46.29], [-3.8, 3.64, 45.19], [-1.4, 4.43, 45.16], [-5.6, 4.91, 43.84], [-2.84, 5.44, 43.59], [-2.45, 2.68, 43.37], [-4.31, 6.48, 42.08], [-4.22, 3.93, 42.07], [-0.19, 3.57, 40.78], [-2.5, 2.72, 40.76], [-2.47, 5.18, 40.75], [-4.3, 6.47, 39.46], [-4.18, 3.92, 39.41], [-2.56, 2.75, 38.1], [-5.65, 4.95, 37.9], [-2.9, 5.49, 37.7], [-1.27, 4.32, 36.39], [-1.15, 1.77, 36.34], [-2.98, 3.06, 35.04], [-2.94, 5.51, 35.05], [-5.24, 4.66, 35.04], [-1.25, 4.34, 33.68], [-1.15, 1.77, 33.74], [-3.01, 5.61, 32.4], [-2.54, 2.75, 32.13], [-5.65, 5.02, 32.04], [-3.95, 4.03, 30.75], [-1.46, 4.54, 30.84], [0.28, 0.75, 46.4], [2.66, 6.51, 46.4], [-3.12, 10.61, 46.29], [-4.97, 11.91, 45.19], [-7.25, 6.08, 45.16], [2.59, 6.56, 43.84], [-8.69, 7.1, 43.59], [-3.62, 10.95, 43.37], [-0.8, 1.52, 42.08], [-5.39, 12.21, 42.07], [-6.04, 5.22, 40.78], [-3.67, 10.99, 40.76], [-8.32, 6.84, 40.75], [-0.79, 1.51, 39.46], [-5.35, 12.19, 39.41], [-3.73, 11.02, 38.1], [2.54, 6.6, 37.9], [-8.75, 7.15, 37.7], [-7.12, 5.98, 36.39], [-2.32, 10.05, 36.34], [-4.17, 11.34, 35.06], [-8.81, 7.17, 35.04], [2.92, 6.33, 35.0], [-7.12, 5.96, 33.75], [-2.31, 10.03, 33.8], [-8.98, 7.14, 32.37], [-3.62, 10.94, 32.15], [2.4, 6.64, 31.78], [-5.25, 11.92, 30.93], [-7.44, 6.18, 30.81]], "relaxed_positions_A": [[-2.34, 9.95, 7.57], [-4.68, 8.14, 7.54], [-2.34, 6.57, 7.36], [-4.68, 6.65, 9.89], [-7.02, 4.99, 9.93], [-4.68, 9.95, 9.9], [-2.34, 9.93, 12.29], [-4.68, 8.27, 12.29], [-2.34, 6.62, 12.29], [-4.68, 6.62, 14.63], [-7.02, 4.96, 14.63], [-4.68, 9.93, 14.63], [-2.34, 9.93, 16.97], [-4.68, 8.27, 16.97], [-2.34, 6.62, 16.97], [-4.68, 6.62, 19.31], [-7.02, 4.96, 19.31], [-4.68, 9.93, 19.31], [-2.34, 9.93, 21.65], [-4.68, 8.27, 21.65], [-2.34, 6.62, 21.65], [-4.68, 6.62, 23.99], [-2.34, 11.58, 23.99], [-4.68, 9.93, 23.99], [-2.33, 9.89, 26.26], [-4.7, 8.25, 26.37], [-2.39, 6.63, 26.35], [-4.79, 6.83, 29.24], [-6.91, 5.0, 28.52], [-4.43, 10.0, 28.54], [2.34, 3.33, 7.57], [-0.0, 1.53, 7.54], [-7.02, 6.57, 7.36], [0.0, 0.03, 9.89], [2.34, 4.99, 9.93], [-0.0, 3.33, 9.9], [2.34, 3.31, 12.29], [0.0, 1.65, 12.29], [-7.02, 6.62, 12.29], [0.0, 0.0, 14.63], [2.34, 4.96, 14.63], [0.0, 3.31, 14.63], [2.34, 3.31, 16.97], [0.0, 1.65, 16.97], [-7.02, 6.62, 16.97], [0.0, 0.0, 19.31], [2.34, 4.96, 19.31], [0.0, 3.31, 19.31], [2.34, 3.31, 21.65], [0.0, 1.65, 21.65], [-7.02, 6.62, 21.65], [0.0, 0.0, 23.99], [2.34, 4.96, 23.99], [0.0, 3.31, 23.99], [2.33, 3.41, 26.46], [0.03, 1.69, 26.28], [-6.96, 6.66, 26.33], [4.68, 6.66, 28.61], [2.38, 4.44, 29.16], [-0.09, 3.17, 28.89], [-2.34, 3.33, 7.57], [-0.0, 8.14, 7.54], [2.34, 6.57, 7.36], [0.0, 6.65, 9.89], [-2.34, 4.99, 9.93], [-4.68, 3.33, 9.9], [-2.34, 3.31, 12.29], [0.0, 8.27, 12.29], [2.34, 6.62, 12.29], [0.0, 6.62, 14.63], [-2.34, 4.96, 14.63], [-4.68, 3.31, 14.63], [-2.34, 3.31, 16.97], [0.0, 8.27, 16.97], [2.34, 6.62, 16.97], [0.0, 6.62, 19.31], [-2.34, 4.96, 19.31], [-4.68, 3.31, 19.31], [-2.34, 3.31, 21.65], [0.0, 8.27, 21.65], [2.34, 6.62, 21.65], [0.0, 6.62, 23.99], [-2.34, 4.96, 23.99], [-4.68, 3.31, 23.99], [-2.35, 3.34, 26.37], [0.01, 8.21, 26.29], [2.37, 6.63, 26.31], [0.17, 6.3, 28.56], [-2.58, 5.12, 28.65], [-0.17, 9.72, 28.6], [-0.9, 9.01, 46.42], [-3.2, 8.16, 46.42], [0.37, 5.63, 46.31], [-1.47, 6.94, 45.21], [0.92, 7.73, 45.19], [-3.27, 8.21, 43.86], [-0.52, 8.74, 43.62], [-0.12, 5.98, 43.39], [-1.98, 9.78, 42.1], [-1.89, 7.23, 42.1], [2.14, 6.87, 40.8], [-0.18, 6.02, 40.79], [-0.15, 8.48, 40.77], [-1.97, 9.77, 39.48], [-1.85, 7.22, 39.43], [-0.23, 6.04, 38.13], [-3.32, 8.25, 37.92], [-0.57, 8.79, 37.72], [1.06, 7.62, 36.41], [1.18, 5.07, 36.36], [-0.64, 6.35, 35.04], [-0.61, 8.82, 35.07], [-2.93, 7.96, 35.03], [1.09, 7.62, 33.69], [1.17, 5.09, 33.7], [-0.72, 8.92, 32.38], [-0.22, 6.16, 32.07], [-3.38, 8.21, 32.02], [-1.82, 7.07, 30.59], [0.62, 8.05, 30.63], [2.61, 4.05, 46.42], [0.31, 3.2, 46.42], [-5.47, 7.29, 46.31], [-7.32, 8.59, 45.21], [-4.93, 9.38, 45.19], [0.24, 3.24, 43.86], [-6.37, 10.4, 43.62], [-5.97, 7.64, 43.39], [1.53, 4.82, 42.1], [-7.74, 8.89, 42.1], [-3.71, 8.52, 40.8], [-6.03, 7.68, 40.79], [-6.0, 10.14, 40.77], [1.54, 4.81, 39.48], [-7.7, 8.87, 39.43], [-6.08, 7.7, 38.13], [0.19, 3.28, 37.92], [-6.42, 10.45, 37.72], [-4.79, 9.28, 36.41], [-4.67, 6.73, 36.36], [-6.52, 8.02, 35.09], [-6.48, 10.49, 35.06], [0.54, 3.04, 35.01], [-4.79, 9.25, 33.75], [-4.68, 6.71, 33.78], [-6.54, 10.53, 32.44], [-6.17, 7.7, 32.17], [0.23, 3.25, 32.07], [-7.64, 8.7, 30.56], [-5.15, 9.38, 30.83], [-3.24, 5.7, 46.42], [-5.54, 4.85, 46.42], [-1.97, 2.32, 46.31], [-3.81, 3.63, 45.21], [-1.42, 4.42, 45.19], [-5.61, 4.9, 43.86], [-2.86, 5.43, 43.62], [-2.46, 2.67, 43.39], [-4.32, 6.47, 42.1], [-4.23, 3.92, 42.1], [-0.2, 3.56, 40.8], [-2.52, 2.71, 40.79], [-2.49, 5.17, 40.77], [-4.31, 6.46, 39.48], [-4.19, 3.91, 39.43], [-2.57, 2.74, 38.13], [-5.66, 4.94, 37.92], [-2.91, 5.48, 37.72], [-1.28, 4.31, 36.41], [-1.16, 1.76, 36.36], [-2.97, 3.04, 35.03], [-2.96, 5.5, 35.06], [-5.28, 4.67, 35.02], [-1.28, 4.35, 33.63], [-1.14, 1.74, 33.71], [-3.04, 5.61, 32.35], [-2.54, 2.7, 32.09], [-5.68, 5.01, 32.02], [-3.96, 4.0, 30.75], [-1.45, 4.5, 30.8], [0.27, 0.74, 46.42], [2.65, 6.51, 46.42], [-3.14, 10.6, 46.31], [-4.98, 11.9, 45.21], [-7.27, 6.07, 45.19], [2.58, 6.55, 43.86], [-8.71, 7.09, 43.62], [-3.63, 10.94, 43.39], [-0.81, 1.51, 42.1], [-5.4, 12.2, 42.1], [-6.05, 5.21, 40.8], [-3.69, 10.99, 40.79], [-8.34, 6.83, 40.77], [-0.8, 1.5, 39.48], [-5.36, 12.18, 39.43], [-3.74, 11.01, 38.13], [2.53, 6.59, 37.92], [-8.76, 7.14, 37.72], [-7.13, 5.97, 36.41], [-2.33, 10.04, 36.36], [-4.16, 11.32, 35.05], [-8.83, 7.17, 35.06], [2.9, 6.33, 35.0], [-7.15, 5.97, 33.72], [-2.32, 10.01, 33.77], [-8.99, 7.12, 32.3], [-3.64, 10.93, 32.11], [2.38, 6.63, 31.71], [-5.26, 11.93, 30.84], [-7.44, 6.18, 30.74]], "largest_force_eV_per_A": 0.046}, "notes_on_the_results": {"warnings": ["Alone, the slab of ErAuSn has states deep in its gap, as a face that isn't fully reconstructed does. Its bare levels, the dipole and the work may therefore be far from a real surface's, and so may the line-up where the crystals hardly bond.", "r²SCAN all but closes ErAuSn's gap, so its edges are less sure.", "The Fermi level has reached r²SCAN's own conduction band, whose carriers hold it back, so the barriers are less sure. The edges are read just behind the relaxed atoms.", "A negative barrier's size isn't reliable, since the edges were corrected after the charge had settled, and the k-mesh misses the band's extremum. It means that there is little or no barrier, and that the other is about the gap."]}, "run_times": ["structure search with the learned potential PET-MAD and D3 (210 atoms): 573 s on 16 vCPUs (AMD EPYC).", "r²SCAN+rVV10 potentials and edges of a bulk crystal in our DFT code (3 atoms): 11 s on 16 vCPUs (AMD EPYC).", "HSE06 band edges of a bulk crystal in our DFT code (3 atoms): 78 s on 16 vCPUs (Intel Xeon).", "r²SCAN+rVV10 relaxation of a slab in our DFT code, 7 runs (90 to 210 atoms): 98 to 1,118 s each on 16 vCPUs (AMD EPYC).", "r²SCAN+rVV10 single point of a slab in our DFT code, 3 runs (210 atoms): 498 to 789 s each on 60 vCPUs (AMD EPYC, Intel Xeon).", "r²SCAN+rVV10 single point of a slab in our DFT code, 4 runs (90 to 120 atoms): 140 to 169 s each on 16 vCPUs (AMD EPYC)."]}